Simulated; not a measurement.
{"formula": "Cs3Ge2BO7", "space_group": "C2/c", "property": "effective masses", "method": {"name": "r²SCAN without spin–orbit coupling or phonons, as the bare bands' conductivity masses, averaged over each edge's carriers at 300 K", "program": "The DFT code and BoltzTraP2 26.3.1", "known_error": "We have no test on bands as narrow as its holes', whose masses depend strongly on the functional, and whose real carriers often hop as small polarons, while in our tests the electrons' masses of 12 semiconductors were 8% off HSE06's."}, "notes": ["A carrier's mass is the harmonic mean over directions.", "The distance to the next band is the least at one k-point, among the states within 0.1 eV of the edge.", "Values are capped at 50 mₑ. A heavier mass is only rough, and the interpolation's noise can make it far too light.", "Coordinates of k are in the reciprocal axes of the conventional cell.", "The remaining notes are on the crystal's structure and ground state.", "The gap in r²SCAN is typically 20 to 30% too narrow, by our tests."], "values": {"electron_mass_mₑ": 0.44, "electron_masses_by_direction_mₑ": {"at 6° from c": 0.41, "along b": 0.45, "at 6° from the normal to the bc plane": 0.46}, "electron_density_of_states_mass_mₑ": 0.44, "effective_density_of_conduction_states_at_300_K_per_cm3": 7.2e+18, "conduction_bottom_at": "Γ", "distance_to_the_next_conduction_band_eV": 1.2, "hole_mass_mₑ": 13, "hole_masses_by_direction_mₑ": {"at 2° from c": 7.0, "at 2° from the normal to the bc plane": 13, "along b": "over 50"}, "hole_density_of_states_mass_mₑ": 14, "effective_density_of_valence_states_at_300_K_per_cm3": 1.3e+21, "valence_top_at": "zone-boundary point k = (0.5, 0.5, −0.5)", "distance_to_the_next_valence_band_eV": 0.0}, "structure": {"cell": {"a": 9.716, "b": 16.52, "c": 7.386, "beta": 126.8}, "sites": [["Cs", "4e", 0, 0.0164, 0.25], ["Cs", "8f", 0.2111, 0.1926, 0.723], ["Ge", "8f", 0.1472, 0.408, 0.7224], ["B", "4e", 0, 0.4397, 0.25], ["O", "4e", 0, 0.6458, 0.25], ["O", "8f", 0.0832, 0.3847, 0.4482], ["O", "8f", 0.136, 0.4882, 0.2674], ["O", "8f", 0.1501, 0.1285, 0.08]], "relaxed_in": "r²SCAN", "starting_structure": "a guess, made by putting other elements into another crystal's structure, and relaxing or resizing it with learned potentials"}, "ground_state": {"method": "r²SCAN", "program": "dft", "energy_above_hull_meV_per_atom": 0, "magnetic_order": "none"}, "notes_on_the_results": {"notes": ["Holes, whose edge lies at the zone-boundary point k = (0.5, 0.5, −0.5): 7.04 mₑ at 2° from c, 13.1 at 2° from the normal to the bc plane and 58 along b, with a harmonic mean of 12.7. Their density-of-states mass, with all bands and valleys, is 13.7 mₑ. At the edge's own wavevector, the next band lies 0.03 eV lower. Among the states within 0.1 eV of the edge, that vertical distance falls to zero."]}, "run_times": {"this_property": ["r²SCAN single point with band energies, 5 runs (26 atoms, 3×3×3 k-mesh): from 17 s (bands at 44 k-points) to 72 s (bands at 320 k-points) on 16 vCPUs, summing to 3.3 min.", "r²SCAN single point with band energies (26 atoms, 3×3×3 k-mesh, bands at 1 k-point): 26 s on 4 vCPUs (Intel Xeon).", "BoltzTraP2, band interpolation and Boltzmann transport (26 atoms, 11 bands, 403 irreducible k-points): 7 s on 4 vCPUs (AMD EPYC).", "Together these used 55 vCPU-minutes."]}}